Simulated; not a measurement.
{"material": "P3₁21 GeO₂(10-11) on Pnma YAlO₃(100)", "family": "junctions of semiconductors and insulators", "design": {"substrate": "YAlO3", "film": "GeO2 P3_121", "fit": 1}, "method": "One abrupt interface between two stoichiometric slabs in vacuum, at 0 K, with the film strained to the substrate. Indices are on the axes of each space group's standard setting. Each crystal was relaxed beforehand in r²SCAN+rVV10 in VASP. The learned potential PET-MAD ranked its faces and endings, and with D3 chose the arrangement, and but for magnetic metals and some other magnets set the film's thinning and inner displacements and each slab's far face, which DFT holds as they are. r²SCAN+rVV10 in our DFT code (PAW, 480 eV, dipole correction) relaxed up to 6 Å on each side of the interface, and the same atoms of each slab alone, for up to three pairs of endings. The values are those of the pair with the highest work of separation less the cost of its two cuts, which is the potential's less what the bare slabs gain in DFT. Band edges are those of the unstrained bulk crystals in HSE06, plus any spin–orbit shift from r²SCAN in VASP, lined up by the atoms' potentials in each slab's middle, and followed to the interface along any field there.", "check_against_measurements": {"summary": "The valence offsets were compared with published measurements on 103 pairs, whatever face was measured, and the conduction offsets on 40, many of them derived from measured gaps. They were 0.91 and 0.93 eV off (root mean square). Half of the valence offsets were within 0.38 eV, but 19 missed by over 1 eV, and the worst by 3.9 eV. Sorted afterwards, those with a face that is said to be made neutral by a partly filled plane, or with a warning of a field, did no better than predicting no change, and those with a gap of over 6 eV were about 1.2 eV off. The work and the dipole are unchecked. About a fifth of the library was added after this comparison: most of its magnets, ordered alloys and semimetals, every crystal of over 24 atoms, and those with Pr, Nd or a noble gas.", "properties": {"valence offset": {"bar": "missed, with a mean error in a change of 0.92 eV, against a bar of 0.35 and 1.76 for predicting no change", "least_change_taken_as_resolved": "0.95 eV"}, "conduction offset": {"bar": "missed, with a mean error in a change of 0.70 eV, against a bar of 0.35 and 1.42 for predicting no change", "least_change_taken_as_resolved": "0.95 eV"}}}, "warnings": ["Nothing tests how far the two crystals would react in time, or whether this interface could be grown. Other faces, endings or oxygen contents can give very different values."], "caution": "Some of these results are doubtful; see the notes after them.", "substrate": {"formula": "YAlO3", "space_group": "Pnma", "lattice_lengths_A": [5.308, 7.359, 5.168], "face": "(100)", "cells_in_the_ending": 1, "outer_planes_before_relaxing": "O₂, YAl₂O at 1.0 Å, YO at 1.3 Å, O₂ at 2.2 Å", "on_the_relaxed_bare_face": "each element's outermost atom lies at a depth of 0.0 Å for O, 0.6 Å for Y and 1.0 Å for Al", "hse06_gap_eV": 7.36, "r2scan_rvv10_gap_without_spin_orbit_coupling_eV": 6.24, "spin_orbit_coupling_included": true, "bare_ionisation_energy_eV": 7.95, "bare_electron_affinity_eV": 0.59}, "film": {"formula": "GeO2", "space_group": "P3_121", "lattice_lengths_A": [4.927, 4.927, 5.651], "face": "(10-11)", "cells_in_the_ending": 1, "outer_planes_before_relaxing": "O, GeO at 0.9 Å, GeO₂ at 1.3 Å, GeO at 1.8 Å", "on_the_relaxed_bare_face": "each element's outermost atom lies at a depth of 0.0 Å for O and 1.1 Å for Ge", "note": "The lattice lengths are the unstrained crystal's, and the bare levels the strained film's.", "hse06_gap_eV": 5.43, "r2scan_rvv10_gap_without_spin_orbit_coupling_eV": 4.14, "spin_orbit_coupling_included": true, "bare_ionisation_energy_eV": 9.33, "bare_electron_affinity_eV": 3.89}, "fit": "2 cells of GeO₂(10-11) on 2 of YAlO₃(100), with [1-210] along [001], in 76.1 Å² and 248 atoms; the film is strained by +4.9% and +3.9% in the plane and −1.6% along its normal", "values": {"valence_offset_eV": -0.05, "conduction_offset_eV": -1.97, "work_of_separation_J_per_m2": 1.67, "shortest_distance_across_A": 1.82, "interface_dipole_eV": 1.33, "alignment": "between types I and II, as the two valence edges are nearly level"}, "standard_errors": {}, "definitions": {"valence_offset_eV": "The film's valence edge less the substrate's.", "conduction_offset_eV": "The film's conduction edge less the substrate's.", "work_of_separation_J_per_m2": "The energy to part the interface into two relaxed slabs, with the film still strained.", "shortest_distance_across_A": "The shortest distance between an atom of the substrate and one of the film.", "interface_dipole_eV": "How far joining raises the film's levels against the substrate's, from where a common vacuum level puts them."}, "search": ["the learned potential PET-MAD, with D3's dispersion, relaxed 32 placings, and has a work of separation of 2.03 J/m² for this one", "YAlO₃ ends, before relaxing and in one cell of its face, in O₂, YAl₂O at 1.0 Å, YO at 1.3 Å, O₂ at 2.2 Å", "GeO₂ ends, before relaxing and in one cell of its face, in O, GeO at 0.9 Å, GeO₂ at 1.3 Å, GeO at 1.8 Å", "GeO₂ is chiral, and the search may have laid it in either hand"], "other_endings": [], "bonding": "shortest distance across 1.82 Å (Ge–O, the film's atom first); contacts within 1.17 times their covalent radii and 0.7 Å of both atoms' shortest: Ge–O 6.6 per nm² at 1.82–2.17 Å, O–Al 3.9 per nm² at 1.88–2.12 Å, O–Y 6.6 per nm² at 2.24–2.47 Å", "structure": {"cell_A": [[5.168, 0.0, 0.0], [0.0, 14.717, 0.0], [0.0, 0.0, 51.2]], "symbols": "O O Y O Al Al O Y O O O O Y O Al Al O Y O O O O Y O Al Al O Y O O O O Y O Al Al O Y O O O O Y O Al Al O Y O O O O Y O Al Al O Y O O O O Y O Al Al O Y O O O O Y O Al Al O Y O O O O Y O Al Al O Y O O O O Y O Al Al O Y O O O O Y O Al Al O Y O O O O Y O Al Al O Y O O O O Y O Al Al O Y O O O O Y O Al Al O Y O O O O Ge O Ge O Ge O O O O Ge O Ge O Ge O O O O Ge O Ge O Ge O O O O Ge O Ge O Ge O O O O Ge O Ge O Ge O O O O Ge O Ge O Ge O O O O Ge O Ge O Ge O O O O Ge O Ge O Ge O O O O Ge O Ge O Ge O O O O Ge O Ge O Ge O O O O Ge O Ge O Ge O O O O Ge O Ge O Ge O O", "substrate_atoms": 140, "positions_from_the_learned_potential_A": [[3.52, 3.56, 6.8], [3.52, 0.12, 6.8], [2.73, 5.52, 7.46], [0.43, 1.84, 7.52], [5.05, 0.09, 7.81], [5.05, 3.59, 7.8], [4.95, 5.52, 7.73], [2.62, 1.84, 7.88], [1.5, 3.98, 8.76], [1.5, 7.06, 8.76], [4.13, 3.37, 9.36], [4.13, 0.31, 9.36], [0.12, 5.52, 10.07], [2.15, 1.84, 10.25], [2.58, 0.02, 10.36], [2.58, 3.66, 10.36], [3.01, 5.52, 10.45], [5.12, 1.84, 10.69], [1.08, 4.01, 11.48], [1.08, 7.03, 11.48], [3.65, 3.36, 11.94], [3.65, 0.32, 11.94], [2.52, 5.52, 12.77], [0.43, 1.84, 12.93], [0.0, 0.0, 13.04], [0.0, 3.68, 13.04], [4.74, 5.52, 13.15], [2.64, 1.84, 13.32], [1.52, 4.0, 14.14], [1.52, 7.04, 14.14], [4.1, 3.36, 14.6], [4.1, 0.32, 14.6], [0.06, 5.52, 15.42], [2.15, 1.84, 15.58], [2.58, 0.0, 15.7], [2.58, 3.68, 15.7], [3.01, 5.52, 15.81], [5.11, 1.84, 15.97], [1.07, 4.0, 16.79], [1.07, 7.04, 16.79], [3.65, 3.36, 17.25], [3.65, 0.32, 17.25], [2.52, 5.52, 18.07], [0.43, 1.84, 18.24], [0.0, 0.0, 18.35], [0.0, 3.68, 18.35], [4.74, 5.52, 18.46], [2.64, 1.84, 18.63], [1.52, 3.97, 19.41], [1.52, 7.05, 19.41], [4.1, 3.33, 19.9], [4.1, 0.31, 19.94], [0.04, 5.51, 20.74], [2.18, 1.84, 20.93], [2.59, 14.71, 21.04], [2.58, 3.68, 20.94], [2.98, 5.52, 20.98], [5.07, 1.84, 21.34], [1.06, 3.91, 22.03], [1.06, 7.06, 22.01], [3.64, 3.41, 22.56], [3.65, 0.33, 22.63], [2.57, 5.58, 23.19], [0.21, 1.93, 23.69], [5.14, 14.64, 23.77], [0.02, 3.81, 23.64], [4.71, 5.55, 23.44], [2.42, 1.94, 23.69], [1.65, 4.11, 24.53], [1.43, 6.77, 24.72], [3.52, 10.92, 6.8], [3.52, 7.48, 6.8], [2.73, 12.88, 7.46], [0.43, 9.2, 7.52], [5.05, 7.45, 7.81], [5.05, 10.95, 7.8], [4.95, 12.88, 7.73], [2.62, 9.2, 7.88], [1.5, 11.33, 8.76], [1.5, 14.42, 8.76], [4.13, 10.73, 9.36], [4.13, 7.66, 9.36], [0.12, 12.88, 10.07], [2.15, 9.2, 10.25], [2.58, 7.38, 10.36], [2.58, 11.02, 10.36], [3.01, 12.88, 10.45], [5.12, 9.2, 10.69], [1.08, 11.36, 11.48], [1.08, 14.39, 11.48], [3.65, 10.72, 11.94], [3.65, 7.68, 11.94], [2.52, 12.88, 12.77], [0.43, 9.2, 12.93], [0.0, 7.36, 13.04], [0.0, 11.04, 13.04], [4.74, 12.88, 13.15], [2.64, 9.2, 13.32], [1.52, 11.36, 14.14], [1.52, 14.4, 14.14], [4.1, 10.72, 14.6], [4.1, 7.68, 14.6], [0.06, 12.88, 15.42], [2.15, 9.2, 15.58], [2.58, 7.36, 15.7], [2.58, 11.04, 15.7], [3.01, 12.88, 15.81], [5.11, 9.2, 15.97], [1.07, 11.36, 16.79], [1.07, 14.4, 16.79], [3.65, 10.72, 17.25], [3.65, 7.68, 17.25], [2.52, 12.88, 18.07], [0.43, 9.2, 18.24], [0.0, 7.36, 18.35], [0.0, 11.04, 18.35], [4.74, 12.88, 18.46], [2.64, 9.2, 18.63], [1.55, 11.37, 19.41], [1.52, 14.39, 19.48], [4.12, 10.75, 19.95], [4.1, 7.67, 19.88], [0.06, 12.91, 20.8], [2.18, 9.21, 20.82], [2.58, 7.39, 20.95], [2.59, 11.03, 21.01], [2.99, 12.87, 21.21], [5.13, 9.16, 21.23], [1.05, 11.26, 21.95], [1.11, 14.54, 22.2], [3.59, 10.67, 22.77], [3.58, 7.7, 22.54], [2.64, 12.91, 23.54], [0.48, 9.15, 23.4], [5.13, 7.32, 23.59], [0.12, 11.04, 23.44], [4.88, 12.81, 23.44], [2.54, 9.11, 24.15], [1.44, 11.23, 24.66], [3.97, 14.21, 25.2], [3.87, 0.55, 44.4], [0.54, 13.02, 43.68], [0.94, 2.51, 42.37], [2.56, 11.05, 43.17], [4.71, 14.45, 43.24], [0.0, 10.25, 42.62], [0.99, 11.7, 42.7], [0.66, 0.83, 42.26], [3.83, 13.73, 41.83], [1.17, 12.19, 41.01], [3.21, 10.17, 40.41], [3.81, 14.3, 40.22], [2.81, 1.03, 40.01], [2.24, 11.65, 39.79], [0.17, 14.71, 39.48], [1.22, 1.35, 39.4], [3.29, 12.91, 39.25], [1.26, 11.14, 38.47], [1.25, 1.9, 37.75], [3.3, 0.13, 36.96], [1.31, 11.64, 36.79], [0.36, 13.09, 36.57], [2.33, 1.5, 36.43], [2.95, 11.99, 36.3], [3.89, 13.45, 36.08], [0.71, 10.24, 35.9], [1.26, 1.11, 35.11], [3.84, 13.95, 34.4], [0.72, 12.18, 33.61], [1.31, 1.6, 33.44], [2.95, 10.42, 33.22], [4.91, 13.55, 33.08], [2.95, 1.96, 32.94], [1.31, 10.78, 32.72], [0.71, 0.21, 32.55], [3.84, 13.15, 31.76], [1.25, 11.27, 31.04], [0.71, 2.13, 30.18], [3.82, 13.67, 30.11], [2.82, 0.39, 30.0], [2.34, 10.88, 29.73], [0.27, 14.01, 29.55], [1.24, 0.71, 29.32], [3.39, 12.2, 29.27], [1.45, 10.54, 28.28], [1.17, 1.05, 27.58], [3.21, 14.07, 27.53], [1.58, 11.04, 26.58], [0.69, 12.61, 26.8], [2.34, 0.42, 26.41], [3.33, 11.49, 26.2], [4.2, 13.0, 26.54], [3.04, 2.01, 25.87], [1.54, 14.67, 24.86], [1.28, 7.91, 44.4], [3.13, 5.67, 43.68], [3.52, 9.87, 42.37], [5.14, 3.69, 43.17], [2.13, 7.09, 43.24], [2.59, 2.89, 42.62], [3.58, 4.34, 42.7], [3.25, 8.19, 42.26], [1.25, 6.37, 41.83], [3.75, 4.83, 41.01], [0.62, 2.81, 40.41], [1.22, 6.94, 40.22], [0.23, 8.39, 40.01], [4.83, 4.29, 39.79], [2.76, 7.35, 39.48], [3.8, 8.71, 39.4], [0.71, 5.56, 39.25], [3.84, 3.78, 38.47], [3.84, 9.26, 37.75], [0.72, 7.49, 36.96], [3.89, 4.28, 36.79], [2.95, 5.74, 36.57], [4.91, 8.86, 36.43], [0.36, 4.64, 36.3], [1.31, 6.1, 36.08], [3.29, 2.88, 35.9], [3.84, 8.46, 35.11], [1.25, 6.59, 34.4], [3.3, 4.82, 33.61], [3.89, 8.96, 33.44], [0.36, 3.06, 33.22], [2.33, 6.19, 33.08], [0.36, 9.32, 32.94], [3.89, 3.42, 32.72], [3.29, 7.57, 32.55], [1.26, 5.79, 31.76], [3.84, 3.92, 31.04], [3.22, 9.47, 30.29], [1.25, 6.29, 30.09], [0.29, 7.74, 29.92], [4.89, 3.5, 29.72], [2.85, 6.68, 29.46], [3.84, 8.12, 29.38], [0.64, 4.89, 29.25], [4.0, 2.94, 28.31], [4.01, 8.75, 27.74], [0.36, 6.49, 27.09], [3.49, 3.52, 26.77], [2.26, 4.7, 27.02], [5.11, 8.1, 26.55], [4.7, 4.17, 25.65], [1.05, 5.33, 25.9], [1.25, 9.25, 26.14], [4.15, 7.87, 25.09]], "relaxed_positions_A": [[3.52, 3.56, 6.8], [3.52, 0.12, 6.8], [2.73, 5.52, 7.46], [0.43, 1.84, 7.52], [5.05, 0.09, 7.81], [5.05, 3.59, 7.8], [4.95, 5.52, 7.73], [2.62, 1.84, 7.88], [1.5, 3.98, 8.76], [1.5, 7.06, 8.76], [4.13, 3.37, 9.36], [4.13, 0.31, 9.36], [0.12, 5.52, 10.07], [2.15, 1.84, 10.25], [2.58, 0.02, 10.36], [2.58, 3.66, 10.36], [3.01, 5.52, 10.45], [5.12, 1.84, 10.69], [1.08, 4.01, 11.48], [1.08, 7.03, 11.48], [3.65, 3.36, 11.94], [3.65, 0.32, 11.94], [2.52, 5.52, 12.77], [0.43, 1.84, 12.93], [0.0, 0.0, 13.04], [0.0, 3.68, 13.04], [4.74, 5.52, 13.15], [2.64, 1.84, 13.32], [1.52, 4.0, 14.14], [1.52, 7.04, 14.14], [4.1, 3.36, 14.6], [4.1, 0.32, 14.6], [0.06, 5.52, 15.42], [2.15, 1.84, 15.58], [2.58, 0.0, 15.7], [2.58, 3.68, 15.7], [3.01, 5.52, 15.81], [5.11, 1.84, 15.97], [1.07, 4.0, 16.79], [1.07, 7.04, 16.79], [3.65, 3.36, 17.25], [3.65, 0.32, 17.25], [2.52, 5.52, 18.07], [0.43, 1.84, 18.24], [0.0, 0.0, 18.35], [0.0, 3.68, 18.35], [4.74, 5.52, 18.46], [2.64, 1.84, 18.63], [1.52, 3.97, 19.42], [1.51, 7.05, 19.42], [4.1, 3.33, 19.91], [4.1, 0.31, 19.94], [0.04, 5.51, 20.74], [2.18, 1.83, 20.96], [2.59, 14.7, 21.04], [2.58, 3.68, 20.94], [2.98, 5.52, 20.98], [5.08, 1.83, 21.34], [1.07, 3.91, 22.04], [1.06, 7.06, 22.02], [3.64, 3.41, 22.57], [3.65, 0.32, 22.65], [2.57, 5.58, 23.19], [0.21, 1.92, 23.69], [5.13, 14.64, 23.78], [0.02, 3.8, 23.64], [4.72, 5.54, 23.45], [2.42, 1.93, 23.68], [1.65, 4.11, 24.55], [1.44, 6.77, 24.73], [3.52, 10.92, 6.8], [3.52, 7.48, 6.8], [2.73, 12.88, 7.46], [0.43, 9.2, 7.52], [5.05, 7.45, 7.81], [5.05, 10.95, 7.8], [4.95, 12.88, 7.73], [2.62, 9.2, 7.88], [1.5, 11.33, 8.76], [1.5, 14.42, 8.76], [4.13, 10.73, 9.36], [4.13, 7.66, 9.36], [0.12, 12.88, 10.07], [2.15, 9.2, 10.25], [2.58, 7.38, 10.36], [2.58, 11.02, 10.36], [3.01, 12.88, 10.45], [5.12, 9.2, 10.69], [1.08, 11.36, 11.48], [1.08, 14.39, 11.48], [3.65, 10.72, 11.94], [3.65, 7.68, 11.94], [2.52, 12.88, 12.77], [0.43, 9.2, 12.93], [0.0, 7.36, 13.04], [0.0, 11.04, 13.04], [4.74, 12.88, 13.15], [2.64, 9.2, 13.32], [1.52, 11.36, 14.14], [1.52, 14.4, 14.14], [4.1, 10.72, 14.6], [4.1, 7.68, 14.6], [0.06, 12.88, 15.42], [2.15, 9.2, 15.58], [2.58, 7.36, 15.7], [2.58, 11.04, 15.7], [3.01, 12.88, 15.81], [5.11, 9.2, 15.97], [1.07, 11.36, 16.79], [1.07, 14.4, 16.79], [3.65, 10.72, 17.25], [3.65, 7.68, 17.25], [2.52, 12.88, 18.07], [0.43, 9.2, 18.24], [0.0, 7.36, 18.35], [0.0, 11.04, 18.35], [4.74, 12.88, 18.46], [2.64, 9.2, 18.63], [1.55, 11.37, 19.42], [1.51, 14.4, 19.49], [4.12, 10.75, 19.96], [4.1, 7.67, 19.89], [0.07, 12.91, 20.79], [2.18, 9.21, 20.83], [2.57, 7.39, 20.96], [2.59, 11.03, 21.01], [3.0, 12.87, 21.21], [5.13, 9.16, 21.24], [1.07, 11.29, 21.98], [1.1, 14.52, 22.21], [3.6, 10.67, 22.77], [3.58, 7.7, 22.55], [2.62, 12.91, 23.51], [0.47, 9.16, 23.42], [5.14, 7.32, 23.6], [0.11, 11.04, 23.46], [4.87, 12.81, 23.48], [2.55, 9.1, 24.15], [1.45, 11.22, 24.67], [3.96, 14.22, 25.23], [3.86, 0.55, 44.38], [0.54, 13.02, 43.66], [0.94, 2.51, 42.35], [2.56, 11.05, 43.15], [4.71, 14.45, 43.23], [0.0, 10.25, 42.61], [0.99, 11.7, 42.69], [0.66, 0.83, 42.24], [3.83, 13.72, 41.82], [1.17, 12.19, 41.0], [3.2, 10.17, 40.39], [3.8, 14.3, 40.2], [2.81, 1.03, 40.0], [2.24, 11.64, 39.78], [0.17, 14.7, 39.47], [1.22, 1.35, 39.38], [3.29, 12.91, 39.24], [1.25, 11.14, 38.45], [1.25, 1.9, 37.73], [3.3, 0.13, 36.95], [1.31, 11.63, 36.77], [0.36, 13.09, 36.56], [2.33, 1.5, 36.42], [2.94, 11.99, 36.28], [3.89, 13.45, 36.06], [0.71, 10.24, 35.89], [1.25, 1.1, 35.1], [3.83, 13.94, 34.38], [0.72, 12.18, 33.59], [1.31, 1.6, 33.42], [2.94, 10.42, 33.21], [4.91, 13.55, 33.07], [2.94, 1.96, 32.93], [1.31, 10.78, 32.71], [0.71, 0.21, 32.53], [3.84, 13.15, 31.75], [1.25, 11.27, 31.03], [0.73, 2.13, 30.18], [3.82, 13.67, 30.09], [2.82, 0.38, 30.01], [2.34, 10.87, 29.73], [0.27, 14.01, 29.54], [1.25, 0.71, 29.31], [3.42, 12.17, 29.28], [1.46, 10.53, 28.28], [1.21, 1.05, 27.57], [3.22, 14.05, 27.54], [1.59, 11.04, 26.57], [0.7, 12.61, 26.82], [2.37, 0.4, 26.4], [3.35, 11.47, 26.22], [4.22, 12.99, 26.55], [3.06, 2.01, 25.87], [1.53, 14.67, 24.86], [1.28, 7.91, 44.38], [3.12, 5.66, 43.66], [3.52, 9.87, 42.35], [5.14, 3.69, 43.15], [2.12, 7.09, 43.23], [2.59, 2.89, 42.61], [3.58, 4.34, 42.69], [3.25, 8.19, 42.24], [1.24, 6.37, 41.82], [3.75, 4.83, 41.0], [0.62, 2.81, 40.39], [1.22, 6.94, 40.2], [0.22, 8.39, 40.0], [4.82, 4.28, 39.78], [2.76, 7.35, 39.47], [3.8, 8.71, 39.38], [0.71, 5.55, 39.24], [3.84, 3.78, 38.45], [3.83, 9.26, 37.73], [0.72, 7.49, 36.95], [3.89, 4.27, 36.77], [2.94, 5.73, 36.56], [4.91, 8.86, 36.42], [0.36, 4.63, 36.28], [1.31, 6.09, 36.06], [3.29, 2.88, 35.89], [3.84, 8.46, 35.1], [1.25, 6.59, 34.38], [3.3, 4.82, 33.59], [3.89, 8.96, 33.42], [0.36, 3.06, 33.21], [2.33, 6.19, 33.07], [0.36, 9.32, 32.93], [3.89, 3.42, 32.71], [3.29, 7.57, 32.53], [1.25, 5.79, 31.75], [3.83, 3.91, 31.03], [3.22, 9.46, 30.3], [1.25, 6.28, 30.07], [0.28, 7.73, 29.94], [4.9, 3.48, 29.72], [2.84, 6.68, 29.45], [3.84, 8.11, 29.38], [0.65, 4.87, 29.24], [3.99, 2.92, 28.32], [4.02, 8.74, 27.74], [0.37, 6.48, 27.1], [3.49, 3.51, 26.77], [2.26, 4.7, 27.03], [5.12, 8.09, 26.56], [4.71, 4.17, 25.67], [1.05, 5.32, 25.91], [1.25, 9.24, 26.15], [4.15, 7.87, 25.11]], "largest_force_eV_per_A": 0.076}, "notes_on_the_results": {"warnings": ["Alone, the slab of GeO₂ has states deep in its gap, as a face that isn't fully reconstructed does. Its bare levels, the dipole and the work may therefore be far from a real surface's, and so may the line-up where the crystals hardly bond.", "The joined cell has rearranged, moving an atom of O in YAlO₃ by 2.5 Å, and another search could end elsewhere.", "Alone, the slab of GeO₂ has rearranged, moving an atom of O by 2.0 Å. Its bare levels are that slab's, and the work is measured against it."]}, "run_times": ["structure search with the learned potential PET-MAD and D3 (248 atoms): 1,073 s on 16 vCPUs (AMD EPYC).", "r²SCAN+rVV10 potentials and edges of a bulk crystal in our DFT code, 2 runs (9 to 20 atoms): 4 to 11 s each on 16 vCPUs (AMD EPYC).", "HSE06 band edges of a bulk crystal in our DFT code, 2 runs (9 to 20 atoms): 8 to 9 s each on 16 vCPUs (AMD EPYC).", "r²SCAN+rVV10 relaxation of a slab in our DFT code, 3 runs (108 to 248 atoms): 120 to 1,521 s each on 16 vCPUs (Intel Xeon).", "r²SCAN+rVV10 single point of a slab in our DFT code, 3 runs (108 to 248 atoms): 80 to 305 s each on 16 vCPUs (Intel Xeon)."]}